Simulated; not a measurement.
{"material": "P2₁2₁2₁ Ag₂SiO₃(011) on P3₁21 Te(10-10)", "family": "junctions of semiconductors and insulators", "design": {"substrate": "Te", "film": "Ag2SiO3", "fit": 1}, "method": "One abrupt interface between two stoichiometric slabs in vacuum, at 0 K, with the film strained to the substrate. Indices are on the axes of each space group's standard setting. Each crystal was relaxed beforehand in r²SCAN+rVV10 in VASP. The learned potential PET-MAD ranked its faces and endings, and with D3 chose the arrangement, and but for magnetic metals and some other magnets set the film's thinning and inner displacements and each slab's far face, which DFT holds as they are. r²SCAN+rVV10 in our DFT code (PAW, 480 eV, dipole correction) relaxed up to 6 Å on each side of the interface, and the same atoms of each slab alone, for up to three pairs of endings. The values are those of the pair with the highest work of separation less the cost of its two cuts, which is the potential's less what the bare slabs gain in DFT. Band edges are those of the unstrained bulk crystals in HSE06, plus any spin–orbit shift from r²SCAN in VASP, lined up by the atoms' potentials in each slab's middle, and followed to the interface along any field there.", "check_against_measurements": {"summary": "The valence offsets were compared with published measurements on 103 pairs, whatever face was measured, and the conduction offsets on 40, many of them derived from measured gaps. They were 0.91 and 0.93 eV off (root mean square). Half of the valence offsets were within 0.38 eV, but 19 missed by over 1 eV, and the worst by 3.9 eV. Sorted afterwards, those with a face that is said to be made neutral by a partly filled plane, or with a warning of a field, did no better than predicting no change, and those with a gap of over 6 eV were about 1.2 eV off. The work and the dipole are unchecked. About a fifth of the library was added after this comparison: most of its magnets, ordered alloys and semimetals, every crystal of over 24 atoms, and those with Pr, Nd or a noble gas.", "properties": {"valence offset": {"bar": "missed, with a mean error in a change of 0.92 eV, against a bar of 0.35 and 1.76 for predicting no change", "least_change_taken_as_resolved": "0.95 eV"}, "conduction offset": {"bar": "missed, with a mean error in a change of 0.70 eV, against a bar of 0.35 and 1.42 for predicting no change", "least_change_taken_as_resolved": "0.95 eV"}}}, "warnings": ["Nothing tests how far the two crystals would react in time, or whether this interface could be grown. Other faces, endings or oxygen contents can give very different values."], "caution": "Some of these results are doubtful; see the notes after them.", "substrate": {"formula": "Te", "space_group": "P3_121", "lattice_lengths_A": [4.467, 4.467, 5.95], "face": "(10-10)", "cells_in_the_ending": 1, "outer_planes_before_relaxing": "Te, Te at 1.0 Å, Te at 2.1 Å", "hse06_gap_eV": 0.41, "r2scan_rvv10_gap_without_spin_orbit_coupling_eV": 0.34, "spin_orbit_coupling_included": true, "bare_ionisation_energy_eV": 4.7, "bare_electron_affinity_eV": 4.29}, "film": {"formula": "Ag2SiO3", "space_group": "P2_12_12_1", "lattice_lengths_A": [4.551, 6.998, 9.953], "face": "(011)", "cells_in_the_ending": 1, "outer_planes_before_relaxing": "Ag, Ag at 0.4 Å, O₂ at 1.4 Å, AgO at 1.7 Å (the cut goes through a plane of Ag₂, and leaves it partly filled, with Ag)", "on_the_relaxed_bare_face": "each element's outermost atom lies at a depth of 0.0 Å for Ag, 0.7 Å for O and 1.8 Å for Si", "note": "The lattice lengths are the unstrained crystal's, and the bare levels the strained film's.", "hse06_gap_eV": 2.02, "r2scan_rvv10_gap_without_spin_orbit_coupling_eV": 0.99, "spin_orbit_coupling_included": true, "bare_ionisation_energy_eV": 5.42, "bare_electron_affinity_eV": 3.4}, "fit": "1 cell of Ag₂SiO₃(011) on 2 of Te(10-10), with [100] along [1-210], in 53.2 Å² and 132 atoms; the film is strained by −1.9% and −2.2% in the plane and +2.8% along its normal", "values": {"valence_offset_eV": -0.85, "conduction_offset_eV": 0.76, "work_of_separation_J_per_m2": 0.99, "shortest_distance_across_A": 2.61, "interface_dipole_eV": -0.13, "alignment": "straddling (type I), with the lower conduction edge in Te and the higher valence edge in Te"}, "standard_errors": {"valence_offset_eV": 0.14, "conduction_offset_eV": 0.14, "interface_dipole_eV": 0.18, "shortest_distance_across_A": 0.02}, "definitions": {"valence_offset_eV": "The film's valence edge less the substrate's.", "conduction_offset_eV": "The film's conduction edge less the substrate's.", "work_of_separation_J_per_m2": "The energy to part the interface into two relaxed slabs, with the film still strained.", "shortest_distance_across_A": "The shortest distance between an atom of the substrate and one of the film.", "interface_dipole_eV": "How far joining raises the film's levels against the substrate's, from where a common vacuum level puts them.", "standard_errors": "Rough allowances for tied endings, a field in a slab, charge in r²SCAN's bands or a semimetal's gap on the k-mesh. They aren't statistical, and leave out the method's own error."}, "search": ["the learned potential PET-MAD, with D3's dispersion, relaxed 96 placings of 3 pairs of endings, and has a work of separation of 1.07 J/m² for this one", "Te ends, before relaxing and in one cell of its face, in Te, Te at 1.0 Å, Te at 2.1 Å", "Ag₂SiO₃ ends, before relaxing and in one cell of its face, in Ag, Ag at 0.4 Å, O₂ at 1.4 Å, AgO at 1.7 Å (the cut goes through a plane of Ag₂, and leaves it partly filled, with Ag)", "Ag₂SiO₃ is chiral, and the search may have laid it in either hand"], "other_endings": ["in the same DFT with Ag₂SiO₃ ending in Ag, Ag at 0.4 Å, O₂ at 1.0 Å, AgO at 1.3 Å (the cut goes through a plane of Ag₂, and leaves it partly filled, with Ag), which ranks 0.03 J/m² behind: valence offset −1.12 eV, conduction offset +0.48 eV, dipole +0.23 eV and work of separation 0.99 J/m², with a bare ionisation energy of 6.06 eV for Ag₂SiO₃ and Ag–Te nearest across (its joined cell's furthest atom, of O, moved 0.40 Å)", "in the same DFT with Ag₂SiO₃ ending in another arrangement of the same planes, which ranks 0.15 J/m² behind: valence offset −0.30 eV, conduction offset +1.31 eV, dipole +0.38 eV and work of separation 0.87 J/m², with a bare ionisation energy of 5.38 eV for Ag₂SiO₃ and Ag–Te nearest across (its joined cell's furthest atom, of Ag, moved 0.40 Å; less sure, for charge in r²SCAN's own bands)", "another pair of endings ties with the first, in this ranking or in the potential's alone, so its values could have come first"], "bonding": "shortest distance across 2.61 Å (O–Te, the film's atom first); contacts within 1.17 times their covalent radii and 0.7 Å of both atoms' shortest: Ag–Te 15.1 per nm² at 2.69–3.11 Å", "structure": {"cell_A": [[4.467, 0.0, 0.0], [0.0, 11.901, 0.0], [0.0, 0.0, 60.48]], "symbols": "Te Te Te Te Te Te Te Te Te Te Te Te Te Te Te Te Te Te Te Te Te Te Te Te Te Te Te Te Te Te Te Te Te Te Te Te Ag Ag O O O Ag Si Ag O O Si O O Si O O Ag Si Ag O O O Ag Ag Ag Ag O O O Ag Si Ag O O Si O O Si O O Ag Si Ag O O O Ag Ag Ag Ag O O O Ag Si Ag O O Si O O Si O O Ag Si Ag O O O Ag Ag Ag Ag O O O Ag Si Ag O O Si O O Si O O Ag Si Ag O O O Ag Ag", "substrate_atoms": 36, "positions_from_the_learned_potential_A": [[2.75, 11.79, 7.42], [1.07, 1.9, 8.33], [2.82, 3.88, 9.44], [0.57, 11.89, 11.34], [3.28, 1.98, 12.35], [0.59, 3.97, 13.38], [2.83, 0.0, 15.19], [1.05, 1.98, 16.22], [2.83, 3.97, 17.24], [0.59, 0.0, 19.06], [3.28, 1.98, 20.09], [0.59, 3.97, 21.11], [2.83, 0.0, 22.93], [1.05, 1.98, 23.95], [2.78, 4.01, 25.05], [0.52, 0.02, 26.65], [3.24, 1.93, 27.85], [0.63, 3.42, 29.29], [2.75, 5.84, 7.42], [1.07, 7.85, 8.33], [2.82, 9.83, 9.44], [0.57, 5.94, 11.34], [3.28, 7.93, 12.35], [0.59, 9.92, 13.38], [2.83, 5.95, 15.19], [1.05, 7.93, 16.22], [2.83, 9.92, 17.24], [0.59, 5.95, 19.06], [3.28, 7.93, 20.09], [0.59, 9.92, 21.11], [2.83, 5.95, 22.93], [1.05, 7.93, 23.95], [2.84, 9.92, 24.98], [0.41, 6.17, 26.91], [2.97, 8.07, 27.86], [0.35, 10.15, 28.92], [1.52, 6.47, 53.06], [1.31, 10.86, 52.85], [3.14, 5.18, 52.38], [4.34, 7.52, 52.14], [3.63, 10.79, 52.35], [1.76, 3.69, 51.76], [3.73, 6.26, 51.32], [1.12, 8.87, 51.0], [0.35, 2.4, 50.86], [2.22, 0.62, 51.05], [3.26, 11.26, 50.85], [0.36, 5.54, 50.34], [2.6, 6.84, 50.26], [1.05, 1.19, 50.07], [0.0, 11.82, 49.9], [2.55, 10.1, 49.92], [3.42, 3.35, 49.49], [1.48, 6.14, 49.28], [3.84, 8.7, 48.8], [1.6, 1.57, 48.61], [2.18, 4.9, 48.5], [0.86, 7.21, 48.27], [1.38, 10.51, 47.93], [0.9, 3.54, 47.39], [3.13, 0.73, 47.41], [3.64, 5.72, 47.0], [3.13, 9.1, 46.52], [0.02, 11.34, 46.26], [3.97, 2.58, 46.08], [1.74, 7.59, 46.02], [3.78, 10.11, 45.47], [1.23, 0.98, 45.19], [0.37, 6.15, 45.12], [2.22, 4.3, 45.13], [3.33, 3.16, 44.73], [0.43, 9.38, 44.5], [2.66, 10.73, 44.41], [1.1, 5.05, 44.18], [4.45, 3.9, 43.78], [2.61, 2.05, 43.79], [3.46, 7.22, 43.73], [1.54, 9.99, 43.45], [3.97, 0.62, 42.9], [1.73, 5.62, 42.83], [2.26, 8.77, 42.65], [0.9, 11.0, 42.39], [1.41, 2.49, 41.91], [0.9, 7.48, 41.5], [3.13, 4.67, 41.52], [3.64, 9.65, 41.12], [3.13, 1.14, 40.64], [0.02, 3.37, 40.38], [3.97, 6.52, 40.19], [1.74, 11.52, 40.13], [3.78, 2.15, 39.58], [1.23, 4.92, 39.3], [0.37, 10.09, 39.23], [2.22, 8.24, 39.24], [3.33, 7.09, 38.84], [0.43, 1.42, 38.62], [2.66, 2.76, 38.52], [1.1, 8.98, 38.29], [4.45, 7.84, 37.9], [2.61, 5.99, 37.9], [3.46, 11.16, 37.84], [1.54, 2.03, 37.56], [3.97, 4.55, 37.01], [1.73, 9.56, 36.94], [2.26, 0.8, 36.77], [0.9, 3.03, 36.5], [1.41, 6.43, 36.02], [0.9, 11.41, 35.62], [3.13, 8.61, 35.64], [3.66, 1.75, 35.19], [3.15, 5.04, 34.73], [0.01, 7.31, 34.49], [3.95, 10.43, 34.35], [1.77, 3.59, 34.1], [3.77, 6.08, 33.69], [1.23, 8.88, 33.45], [0.39, 2.2, 33.26], [2.19, 0.29, 33.48], [3.3, 11.05, 33.03], [0.4, 5.36, 32.7], [2.63, 6.73, 32.68], [1.11, 1.0, 32.44], [4.43, 11.79, 32.09], [2.55, 9.99, 32.05], [3.45, 3.13, 31.66], [1.51, 6.05, 31.67], [3.9, 8.58, 31.24], [1.86, 1.43, 31.09], [2.24, 4.91, 30.79], [0.83, 7.13, 30.71], [2.81, 11.75, 29.9], [3.69, 5.79, 29.33]], "relaxed_positions_A": [[2.75, 11.79, 7.42], [1.07, 1.9, 8.33], [2.82, 3.88, 9.44], [0.57, 11.89, 11.34], [3.28, 1.98, 12.35], [0.59, 3.97, 13.38], [2.83, 0.0, 15.19], [1.05, 1.98, 16.22], [2.83, 3.97, 17.24], [0.59, 0.0, 19.06], [3.28, 1.98, 20.09], [0.59, 3.97, 21.11], [2.83, 0.0, 22.93], [1.05, 1.98, 23.95], [2.81, 3.99, 25.02], [0.63, -0.01, 26.61], [3.38, 1.9, 27.79], [0.71, 3.5, 29.24], [2.75, 5.84, 7.42], [1.07, 7.85, 8.33], [2.82, 9.83, 9.44], [0.57, 5.94, 11.34], [3.28, 7.93, 12.35], [0.59, 9.92, 13.38], [2.83, 5.95, 15.19], [1.05, 7.93, 16.22], [2.83, 9.92, 17.24], [0.59, 5.95, 19.06], [3.28, 7.93, 20.09], [0.59, 9.92, 21.11], [2.83, 5.95, 22.93], [1.05, 7.93, 23.95], [2.84, 9.9, 24.95], [0.52, 5.95, 27.06], [3.06, 8.0, 27.84], [0.38, 10.11, 28.86], [1.52, 6.51, 53.03], [1.32, 10.9, 52.81], [3.15, 5.22, 52.35], [4.34, 7.56, 52.11], [3.63, 10.83, 52.32], [1.76, 3.72, 51.73], [3.73, 6.3, 51.29], [1.12, 8.91, 50.97], [0.35, 2.44, 50.83], [2.23, 0.65, 51.02], [3.26, 11.3, 50.82], [0.36, 5.58, 50.31], [2.61, 6.88, 50.23], [1.05, 1.23, 50.04], [0.01, 11.86, 49.87], [2.55, 10.14, 49.89], [3.43, 3.39, 49.46], [1.48, 6.17, 49.25], [3.84, 8.74, 48.77], [1.6, 1.61, 48.58], [2.18, 4.94, 48.47], [0.86, 7.24, 48.24], [1.38, 10.55, 47.9], [0.9, 3.58, 47.36], [3.14, 0.77, 47.38], [3.64, 5.75, 46.97], [3.13, 9.14, 46.49], [0.02, 11.38, 46.23], [3.97, 2.62, 46.05], [1.74, 7.62, 45.98], [3.78, 10.15, 45.43], [1.23, 1.02, 45.16], [0.37, 6.19, 45.09], [2.22, 4.34, 45.1], [3.33, 3.2, 44.7], [0.43, 9.42, 44.47], [2.66, 10.77, 44.38], [1.1, 5.09, 44.15], [4.45, 3.94, 43.75], [2.61, 2.09, 43.76], [3.46, 7.26, 43.69], [1.55, 10.03, 43.42], [3.98, 0.66, 42.87], [1.73, 5.66, 42.8], [2.26, 8.81, 42.62], [0.9, 11.04, 42.36], [1.41, 2.53, 41.88], [0.9, 7.51, 41.47], [3.14, 4.71, 41.49], [3.64, 9.69, 41.08], [3.13, 1.18, 40.61], [0.02, 3.41, 40.34], [3.97, 6.56, 40.16], [1.74, 11.56, 40.1], [3.78, 2.19, 39.55], [1.23, 4.96, 39.27], [0.37, 10.12, 39.2], [2.22, 8.28, 39.21], [3.33, 7.13, 38.81], [0.43, 1.45, 38.59], [2.66, 2.8, 38.49], [1.1, 9.02, 38.26], [4.45, 7.88, 37.87], [2.61, 6.03, 37.87], [3.46, 11.2, 37.81], [1.55, 2.06, 37.53], [3.98, 4.59, 36.98], [1.73, 9.6, 36.91], [2.26, 0.84, 36.74], [0.9, 3.07, 36.47], [1.41, 6.47, 35.99], [0.9, 11.45, 35.59], [3.14, 8.65, 35.6], [3.67, 1.78, 35.18], [3.14, 5.07, 34.73], [0.01, 7.35, 34.47], [3.92, 10.51, 34.31], [1.73, 3.6, 34.13], [3.75, 6.12, 33.69], [1.21, 8.95, 33.46], [0.36, 2.23, 33.21], [2.17, 0.35, 33.35], [3.28, 11.1, 32.96], [0.38, 5.39, 32.7], [2.61, 6.77, 32.69], [1.07, 1.06, 32.34], [4.4, 11.82, 32.0], [2.55, 10.0, 32.02], [3.38, 3.18, 31.76], [1.5, 6.07, 31.69], [3.9, 8.59, 31.23], [1.75, 1.52, 30.96], [2.23, 4.91, 30.83], [0.84, 7.14, 30.7], [2.79, 11.72, 29.88], [3.68, 5.8, 29.4]], "largest_force_eV_per_A": 0.066}, "notes_on_the_results": {"warnings": ["Ag₂SiO₃'s bare levels, and so the dipole, are those of its partly filled plane, and may be far from a real surface's. So may the line-up, where the crystals hardly bond."]}, "run_times": ["structure search with the learned potential PET-MAD and D3 (132 atoms): 545 s on 16 vCPUs (AMD EPYC).", "r²SCAN+rVV10 potentials and edges of a bulk crystal in our DFT code, 2 runs (3 to 24 atoms): 4 to 16 s each on 16 vCPUs (AMD EPYC).", "HSE06 band edges of a bulk crystal in our DFT code (3 atoms): 7 s on 16 vCPUs (AMD EPYC).", "HSE06 band edges of a bulk crystal in our DFT code (24 atoms): 9 s on 60 vCPUs (AMD EPYC).", "r²SCAN+rVV10 relaxation of a slab in our DFT code, 7 runs (36 to 132 atoms): 104 to 928 s each on 16 vCPUs (Intel Xeon).", "r²SCAN+rVV10 single point of a slab in our DFT code, 7 runs (36 to 132 atoms): 28 to 497 s each on 16 vCPUs (Intel Xeon)."]}